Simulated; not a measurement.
{"series": "Adsorption of trimethylsilyl compounds, Me3SiX, on a free monolayer of MoS₂, beyond DFT", "what_changes": "the group X", "about": "These values are gathered from the members' own records, and the series may have further members that aren't given here. A pair of members is compared in the methods that have both. The methods disagree on it if two put it in opposite orders, each by more than any stated margin, and it's otherwise too close to tell if one is within that margin. Signs are counted likewise. A percentage is null where the mean size is within the margin. Agreement between methods doesn't show that they're right.", "quantities": [{"quantity": "adsorption energy, in eV", "methods_and_checks": ["Plane-wave PAW DFT, with one adsorbate in a periodic slab's cell. A learned potential proposed the poses, r²SCAN+rVV10 relaxed the best, and the other functionals took its lowest structure, which they relaxed again on metals and left as it was elsewhere, so another form may be lower in them. Each value is for the lowest structure found in which the adsorbate stays whole, counted from the clean slab and the free adsorbate, and is negative for binding. A member that reacted in every start, or in effect in its lowest structure, is missing. Reactions weren't searched for and no barrier was calculated, so a member with no remark on a lower product may be only metastable too. Members can also differ in their cell, as each one's coverage shows, and unlike surfaces in their slab's thickness and in how fully they're ended. The methods beyond DFT are single points on r²SCAN+rVV10's structures. The RPA takes the whole slab and PBEsol's orbitals, and rSE adds renormalised single excitations. A CCSD(T)-corrected value is RPA+rSE's on the slab, or failing that r²SCAN+rVV10's, plus CCSD(T)'s difference from it on a capped cluster."], "members": [{"member": "SiMe3Cl", "note": "0.7 per nm²; no bond to the surface; in r²SCAN+rVV10 its class is unchecked against measurements; in RPA+rSE its class is unchecked against measurements", "RPA+rSE": -0.36, "RPA": -0.3, "r²SCAN+rVV10": -0.37, "rev-vdW-DF2": -0.37, "RPBE-D3": -0.43, "HSE06-D3": -0.57, "ωB97M-V": -0.46}, {"member": "SiMe3(OMe)", "note": "0.7 per nm²; no bond to the surface; in r²SCAN+rVV10 its class is unchecked against measurements; in RPA+rSE its class is unchecked against measurements", "RPA+rSE": -0.43, "RPA": -0.34, "r²SCAN+rVV10": -0.43, "rev-vdW-DF2": -0.43, "RPBE-D3": -0.5, "HSE06-D3": -0.63, "ωB97M-V": -0.53}, {"member": "SiMe3(NMe2)", "note": "0.7 per nm²; no bond to the surface; in r²SCAN+rVV10 its class is unchecked against measurements; in RPA+rSE its class is unchecked against measurements", "RPA+rSE": -0.56, "RPA": -0.41, "r²SCAN+rVV10": -0.54, "rev-vdW-DF2": -0.54, "RPBE-D3": -0.61, "HSE06-D3": -0.76, "ωB97M-V": -0.66}], "agreement": {"margin": 0.05, "all methods": {"on_each_member's_sign": {"agree": 3, "disagree": 0}, "on_each_pair's_order": {"agree": 2, "disagree": 0, "too_close_to_tell": 1}}, "RPA against RPA+rSE": {"on_each_member's_sign": {"agree": 3, "disagree": 0}, "on_each_pair's_order": {"agree": 2, "disagree": 0, "too_close_to_tell": 1}, "mean_difference": 0.1, "mean_absolute_difference_as_percent_of_the_mean_size": 22.2, "mean_absolute_difference_in_changes_between_members_as_percent_of_their_mean_size": 45.0}, "r²SCAN+rVV10 against RPA+rSE": {"on_each_member's_sign": {"agree": 3, "disagree": 0}, "on_each_pair's_order": {"agree": 3, "disagree": 0}, "mean_difference": 0.00333, "mean_absolute_difference_as_percent_of_the_mean_size": 2.2, "mean_absolute_difference_in_changes_between_members_as_percent_of_their_mean_size": 15.0}, "rev-vdW-DF2 against RPA+rSE": {"on_each_member's_sign": {"agree": 3, "disagree": 0}, "on_each_pair's_order": {"agree": 3, "disagree": 0}, "mean_difference": 0.00333, "mean_absolute_difference_as_percent_of_the_mean_size": 2.2, "mean_absolute_difference_in_changes_between_members_as_percent_of_their_mean_size": 15.0}, "RPBE-D3 against RPA+rSE": {"on_each_member's_sign": {"agree": 3, "disagree": 0}, "on_each_pair's_order": {"agree": 3, "disagree": 0}, "mean_difference": -0.0633, "mean_absolute_difference_as_percent_of_the_mean_size": 14.1, "mean_absolute_difference_in_changes_between_members_as_percent_of_their_mean_size": 10.0}, "HSE06-D3 against RPA+rSE": {"on_each_member's_sign": {"agree": 3, "disagree": 0}, "on_each_pair's_order": {"agree": 3, "disagree": 0}, "mean_difference": -0.203, "mean_absolute_difference_as_percent_of_the_mean_size": 45.2, "mean_absolute_difference_in_changes_between_members_as_percent_of_their_mean_size": 5.0}, "ωB97M-V against RPA+rSE": {"on_each_member's_sign": {"agree": 3, "disagree": 0}, "on_each_pair's_order": {"agree": 3, "disagree": 0}, "mean_difference": -0.1, "mean_absolute_difference_as_percent_of_the_mean_size": 22.2, "mean_absolute_difference_in_changes_between_members_as_percent_of_their_mean_size": 0.0}}}]}